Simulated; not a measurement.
{"formula": "Pm2Be2GeO7", "space_group": "P-42_1m", "property": "effective masses", "method": {"name": "r²SCAN without spin–orbit coupling or phonons, as the bare bands' conductivity masses, averaged over each edge's carriers at 300 K", "program": "Our DFT code and BoltzTraP2 26.3.1"}, "notes": ["A carrier's mass is the harmonic mean over directions.", "The distance to the next band is the least at one k-point, among the states within 0.1 eV of the edge.", "Real 4f levels, which are left out, can lie within the gap, and then take the place of a band edge.", "The remaining notes are on the crystal's structure and ground state.", "Pm is calculated as trivalent, with its 4f electrons held in the core, so their moment and levels are left out. Its PAW file is pslibrary's, regenerated with an added f projector that was set by agreement with VASP.", "The gap in r²SCAN is usually too narrow, but the 4f levels that are left out, above all Pr's and Tb's, can really lie inside a wide gap, and make the real one narrower still."], "caution": "Some of these results are doubtful; see the notes after them.", "structure": {"cell": {"a": 7.54, "c": 4.871}, "sites": [["Pm", "4e", 0.1591, 0.6591, 0.4956], ["Be", "4e", 0.3662, 0.8662, 0.0421], ["Ge", "2a", 0, 0, 0], ["O", "2c", 0, 0.5, 0.8266], ["O", "4e", 0.3581, 0.8581, 0.7186], ["O", "8f", 0.0783, 0.1727, 0.7934]], "relaxed_in": "r²SCAN", "starting_structure": "a guess, made by putting other elements into another crystal's structure, and relaxing or resizing it with learned potentials"}, "values": {"electron_mass_mₑ": 0.54, "electron_masses_by_direction_mₑ": {"in the ab plane": 0.49, "along c": 0.67}, "electron_density_of_states_mass_mₑ": 0.53, "effective_density_of_conduction_states_at_300_K_per_cm3": 9.6e+18, "conduction_bottom_at": "Γ", "distance_to_the_next_conduction_band_eV": 0.6, "hole_mass_mₑ": 16, "hole_masses_by_direction_mₑ": {"in the ab plane": 24, "along c": 9.0}, "hole_density_of_states_mass_mₑ": 18, "effective_density_of_valence_states_at_300_K_per_cm3": 1.9e+21, "valence_top_at": "Γ", "distance_to_the_next_valence_band_eV": 0.0}, "ground_state": {"method": "r²SCAN", "program": "our DFT code", "energy_above_hull_meV_per_atom": 0, "magnetic_order_without_4f_moments": "none"}, "notes_on_the_results": {"on_the_method": {"known_error": "We have no test on bands as narrow as its holes', whose masses depend strongly on the functional, and whose real carriers often hop as small polarons."}}, "run_times": {"this_property": ["Our DFT code, r²SCAN single point with band energies, 5 runs (24 atoms, 45 k-points): from 12 s (bands at 30 k-points) to 32 s (bands at 130 k-points) on 16 vCPUs, summing to 2.0 min.", "Our DFT code, r²SCAN single point with band energies (24 atoms, 45 k-points, bands at 16 k-points): 38 s on 4 vCPUs (Intel Xeon).", "BoltzTraP2, band interpolation and Boltzmann transport (24 atoms, 9 bands, 203 irreducible k-points): 8 s on 4 vCPUs (Intel Xeon).", "Together these used 35 vCPU-minutes."]}}